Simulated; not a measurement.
{"subject": "The ideal tensile strength of the Σ7 (321)[-111] symmetric tilt boundary of Au (fcc), with Sn in place of Au", "series": ["Tensile strength of the Σ7 (321)[-111] symmetric tilt boundary of Au (fcc) with guests, at 3.1 atoms per nm²", "Tensile strength of grain boundaries of Au (fcc) with Sn"], "method": "Plane-wave PAW DFT in VASP 6.6.1 (our patched build, which its runs name), at 0 K, without vibrations or spin–orbit coupling. A periodic bicrystal is stretched along its boundaries' normal, with its width held at the bulk's and no shear strain, and its atoms are relaxed at each step. The strength is the highest normal stress on that path. r²SCAN, PBEsol and RPBE each have a path of their own, on their own lattice and with their own random shaking. The cell is too small for a crack or a dislocation to start locally, so this is an ideal strength, far above a real one. The cell has 44 sites, is 5.1 Å across at its narrowest, and has two equivalent boundaries about 12 Å apart. Their starting form was proposed by a search on potentials, relaxed by DFT in our DFT code, and scaled to VASP's lattice. Strains count from that clean cell's height. Each boundary has one Sn atom for every 0.32 nm², started at the site that was lowest for it in a wider cell, though another may be lower at this coverage. Whether so much would gather there isn't tested. A large guest's path starts compressed, and that of a small one on a site may start stretched. The clean boundary is pulled in the same cell, which may be wider than its smallest repeat, and so weaker. The steps are of 3% strain, until the stress has fallen by a fifth, or for three steps after its highest. A bicrystal goes on past such a fall while it has slid more than it has opened, and for up to six steps after its highest while its stress is rising again. Two more, of 1.5% and 0.75%, then start from the highest point so far, and from any earlier peak that it fell a fifth from. Each step's start is shaken by 0.02 Å, and relaxed without symmetry, by an optimiser of ours, to 0.008 eV/Å, or until its stress is 30% under the highest. So a stress that is marked as not fully relaxed shows only where we stopped, and might have fallen to nothing. No test for saddles follows, and the highest point usually lies slightly past an instability. The datasets are Au and Sn_d, the cutoff is 450 eV, and the Gaussian smearing is 0.15 eV. The bicrystal's mesh is 5×6×1. Stresses are corrected for the basis's own (Pulay) stress, which was found from the bulk's energies, and is +0.0 GPa in r²SCAN. The k-points that are listed for the lattice's runs are counted before the crystal's symmetry reduced them. The paths have no spin.", "known_errors": "In our tests, other shaking and a finer k-mesh changed 15 strengths of six boundaries by a median 2%, but one by over 10% (Cu with Bi), and moved Cu's stresses before the peak by up to 9% of its strength, and Al's by about 5%. Merely rerunning an Ir boundary that rearranges changed its strength by up to 12%. Doubling the cell's narrow side lowered the strength of Mo's Σ5 (310) by 11%, and made the Σ3 (111) of Mo and W give way sooner too, but didn't change that of NiAl's Σ5 (310). A second code, our DFT code, with the unstretched cell's height and shear relaxed, gave seven r²SCAN strengths from 5% lower to 0.5% higher. ", "lab_check": "This sort passed its lab check, of the sign of a guest's effect in metals, but with no margin. By the median of two or three boundaries, r²SCAN had the right sign for 36 of 37 pairs of guest and metal that mechanical tests find embrittled, and for 4 of 6 that they find strengthened. Three of those six changes are within 2% of zero, and it wrongly has Th weaken Ir by about 30%. Two more pairs had too few values. Most of the measurements are loose, and the strengths' sizes are unchecked.", "doubts": ["Some of these results are doubtful; see the notes after them."], "the_clean_boundary": {"strain_percent_and_stress_GPa": {"r²SCAN": [[0.0, -0.2], [3.0, 4.1], [6.0, 7.2], [9.0, 9.2], [12.0, 9.9], [15.0, 10.3], [15.75, 10.3], [16.5, 7.1, "not fully relaxed"], [18.0, 7.7]], "PBEsol": [[0.0, 0.0], [3.0, 5.0], [6.0, 8.6], [9.0, 11.0], [12.0, 12.2], [15.0, 12.6], [16.5, 12.8], [17.25, 9.9, "not fully relaxed"], [18.0, 10.2, "not fully relaxed"], [21.0, 9.2], [24.0, 8.8, "not fully relaxed"]], "RPBE": [[0.0, -0.4], [3.0, 2.9], [6.0, 5.2], [9.0, 6.7], [12.0, 7.2], [13.5, 7.2], [14.25, 5.0, "not fully relaxed"], [15.0, 5.0, "not fully relaxed"]]}, "strength_GPa": {"r²SCAN": 10.3, "PBEsol": 12.8, "RPBE": 7.2}, "r²SCAN_at_the_highest_stress": {"mean_sideways_stress_GPa": 10.8, "shear_stress_on_the_plane_GPa": 0.0}, "r²SCAN_structures": {"most_stretched_bond": {"atoms": "Au–Au", "length_A": {"at_0_percent": 3.0, "at_the_highest_stress": 4.21}, "its_nearer_atom_from_a_boundary_A": 1.0}, "roomiest_hole": {"at_0_percent": {"radius_to_the_nearest_nucleus_A": 2.3, "that_atom's_first_distance_from_a_boundary_A": 3}, "at_the_highest_stress": {"radius_to_the_nearest_nucleus_A": 2.5, "that_atom's_first_distance_from_a_boundary_A": 1}, "at_18_percent": {"radius_to_the_nearest_nucleus_A": 2.9, "that_atom's_first_distance_from_a_boundary_A": 3}}, "largest_sideways_slip_between_neighbours_A": {"at_the_highest_stress": 0.5, "at_18_percent": 2.0}}}, "the_boundary_with_Sn": {"strain_percent_and_stress_GPa": {"r²SCAN": [[0.0, -1.5], [3.0, 3.1], [6.0, 6.2], [9.0, 7.7], [9.75, 8.0], [10.5, 7.3], [12.0, 6.3, "not fully relaxed"], [15.0, 6.2], [18.0, 6.6], [21.0, 6.7], [24.0, 6.6]], "PBEsol": [[0.0, -1.6], [3.0, 3.7], [6.0, 7.1], [9.0, 9.1], [10.5, 9.8], [11.25, 8.6, "not fully relaxed"], [12.0, 5.9, "not fully relaxed"], [15.0, 6.2, "not fully relaxed"], [18.0, 5.8, "not fully relaxed"]], "RPBE": [[0.0, -1.4], [3.0, 2.2], [6.0, 4.2], [9.0, 5.5], [9.75, 5.0], [10.5, 5.1], [12.0, 3.8, "not fully relaxed"], [15.0, 3.5, "not fully relaxed"], [18.0, 3.8, "not fully relaxed"]]}, "strength_GPa": {"r²SCAN": 8.0, "PBEsol": 9.8, "RPBE": 5.5}, "r²SCAN_at_the_highest_stress": {"mean_sideways_stress_GPa": 7.5, "shear_stress_on_the_plane_GPa": 0.2}, "r²SCAN_structures": {"most_stretched_bond": {"atoms": "Au–Au", "length_A": {"at_0_percent": 2.94, "at_the_highest_stress": 3.92}, "its_nearer_atom_from_a_boundary_A": 1.1}, "roomiest_hole": {"at_0_percent": {"radius_to_the_nearest_nucleus_A": 2.3, "that_atom's_first_distance_from_a_boundary_A": 2}, "at_the_highest_stress": {"radius_to_the_nearest_nucleus_A": 2.5, "that_atom's_first_distance_from_a_boundary_A": 2}, "at_24_percent": {"radius_to_the_nearest_nucleus_A": 2.8, "that_atom's_first_distance_from_a_boundary_A": 1}}, "largest_sideways_slip_between_neighbours_A": {"at_the_highest_stress": 0.6, "at_24_percent": 3.9}}}, "result": {"strength_GPa": {"r²SCAN": 8.0, "PBEsol": 9.8, "RPBE": 5.5}, "change_from_the_clean_boundary_percent": {"r²SCAN": -23.0, "PBEsol": -23.4, "RPBE": -23.2}, "agreement": "The methods span 44% of the highest strength. In r²SCAN, PBEsol and RPBE it's weaker than the clean boundary."}, "structure": {"about": "The bicrystal at its highest stress, relaxed in r²SCAN, in Cartesian Å. Its boundaries began near 0.5 and 0.0 of its height.", "cell": [[4.765, 4.458, 0.0], [-2.383, 4.458, 0.0], [0.0, 0.0, 27.276]], "atoms": ["Au 4.34 5.74 0.74", "Au 1.89 4.39 1.81", "Au -0.38 6.03 2.34", "Au -0.53 3.15 2.92", "Au 4.24 4.73 3.58", "Au 1.88 6.32 4.28", "Au 1.83 3.41 4.71", "Au -0.56 4.98 5.26", "Au -0.56 2.14 5.98", "Au 1.81 8.19 6.53", "Au 1.75 5.18 7.09", "Au 1.75 2.32 7.65", "Au -0.64 3.93 8.37", "Au 4.11 5.51 8.91", "Au 1.68 7.05 9.35", "Au 1.71 4.19 10.04", "Au -0.66 5.77 10.71", "Au -0.82 2.89 11.28", "Au 4.06 4.53 11.81", "Au 1.60 3.19 12.88", "Au -1.63 3.46 14.18", "Au 0.66 1.76 15.08", "Au 0.76 4.67 15.28", "Au 3.08 3.03 16.02", "Au 3.01 5.86 16.64", "Au -1.76 4.26 17.20", "Au 0.60 2.69 17.88", "Au 0.60 5.55 18.35", "Au 2.97 3.96 19.01", "Au 2.96 6.85 19.58", "Au 0.60 0.79 20.17", "Au 0.60 3.68 20.75", "Au 0.62 6.54 21.33", "Au 2.99 4.97 21.91", "Au -1.78 3.38 22.56", "Au 0.60 1.78 23.03", "Au 0.58 4.67 23.71", "Au 2.96 3.07 24.28", "Au 2.88 5.89 24.90", "Au -1.95 4.26 25.63", "Au 0.54 2.72 25.83", "Au 0.45 5.48 26.73", "Sn 1.58 6.04 12.77", "Sn 1.99 7.35 0.87"]}, "notes_on_the_results": {"doubts": ["At its highest point in PBEsol the fixed cell also bears a shear stress, of up to 6% of its strength, so grains that were free to slide might give another value."]}, "run_times": ["r²SCAN stresses of the perfect crystal, for its lattice, in VASP (1 atoms): 105 s on 16 vCPUs (AMD EPYC).", "PBEsol stresses of the perfect crystal, for its lattice, in VASP (1 atoms): 40 s on 16 vCPUs (AMD EPYC).", "RPBE stresses of the perfect crystal, for its lattice, in VASP (1 atoms): 52 s on 16 vCPUs (AMD EPYC).", "r²SCAN relaxation in VASP, 20 runs (44 atoms): 1,332 to 15,953 s each on 32 vCPUs (AMD EPYC, Intel Xeon).", "PBEsol relaxation in VASP, 20 runs (44 atoms): 508 to 8,084 s each on 32 vCPUs (AMD EPYC, Intel Xeon).", "RPBE relaxation in VASP, 17 runs (44 atoms): 673 to 4,712 s each on 32 vCPUs (AMD EPYC, Intel Xeon)."]}